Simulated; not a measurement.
{"material": "R-3m CdCl₂(0001) on P-3m1 CaCd₂As₂(0001)", "family": "junctions of semiconductors and insulators", "design": {"substrate": "CaCd2As2", "film": "CdCl2", "fit": 1}, "method": "One abrupt interface between two stoichiometric slabs in vacuum, at 0 K, with the film strained to the substrate. Indices are on the axes of each space group's standard setting. Each crystal was relaxed beforehand in r²SCAN+rVV10 in VASP. The learned potential PET-MAD ranked its faces and endings, and with D3 chose the arrangement, and but for magnetic metals and some other magnets set the film's thinning and inner displacements and each slab's far face, which DFT holds as they are. r²SCAN+rVV10 in our DFT code (PAW, 480 eV, dipole correction) relaxed up to 6 Å on each side of the interface, and the same atoms of each slab alone, for up to three pairs of endings. The values are those of the pair with the highest work of separation less the cost of its two cuts, which is the potential's less what the bare slabs gain in DFT. Band edges are those of the unstrained bulk crystals in HSE06, plus any spin–orbit shift from r²SCAN in VASP, lined up by the atoms' potentials in each slab's middle, and followed to the interface along any field there.", "check_against_measurements": {"summary": "The valence offsets were compared with published measurements on 103 pairs, whatever face was measured, and the conduction offsets on 40, many of them derived from measured gaps. They were 0.91 and 0.93 eV off (root mean square). Half of the valence offsets were within 0.38 eV, but 19 missed by over 1 eV, and the worst by 3.9 eV. Sorted afterwards, those with a face that is said to be made neutral by a partly filled plane, or with a warning of a field, did no better than predicting no change, and those with a gap of over 6 eV were about 1.2 eV off. The work and the dipole are unchecked. About a fifth of the library was added after this comparison: most of its magnets, ordered alloys and semimetals, every crystal of over 24 atoms, and those with Pr, Nd or a noble gas.", "properties": {"valence offset": {"bar": "missed, with a mean error in a change of 0.92 eV, against a bar of 0.35 and 1.76 for predicting no change", "least_change_taken_as_resolved": "0.95 eV"}, "conduction offset": {"bar": "missed, with a mean error in a change of 0.70 eV, against a bar of 0.35 and 1.42 for predicting no change", "least_change_taken_as_resolved": "0.95 eV"}}}, "known_limit": "Our DFT code often warns that a k-mesh, which is shifted off Γ, lacks the crystal's symmetry. For 107 bulk crystals with that warning, the HSE06 gaps were within 0.1 eV of VASP's. Its effect on the slabs is untested.", "warnings": ["Nothing tests how far the two crystals would react in time, or whether this interface could be grown. Other faces, endings or oxygen contents can give very different values."], "caution": "Some of these results are doubtful; see the notes after them.", "substrate": {"formula": "CaCd2As2", "space_group": "P-3m1", "lattice_lengths_A": [4.398, 4.398, 7.155], "face": "(0001)", "cells_in_the_ending": 1, "outer_planes_before_relaxing": "Cd, As at 0.9 Å, Ca at 2.6 Å", "on_the_relaxed_bare_face": "each element's outermost atom lies at a depth of 0.0 Å for Cd, 0.6 Å for As and 2.4 Å for Ca", "hse06_gap_eV": 0.91, "r2scan_rvv10_gap_without_spin_orbit_coupling_eV": 0.77, "spin_orbit_coupling_included": true, "bare_ionisation_energy_eV": 4.22, "bare_electron_affinity_eV": 3.32}, "film": {"formula": "CdCl2", "space_group": "R-3m", "lattice_lengths_A": [3.84, 3.84, 17.376], "face": "(0001)", "cells_in_the_ending": 1, "outer_planes_before_relaxing": "Cl, Cd at 1.4 Å, Cl at 2.9 Å", "on_the_relaxed_bare_face": "each element's outermost atom lies at a depth of 0.0 Å for Cl and 1.5 Å for Cd", "note": "The lattice lengths are the unstrained crystal's, and the bare levels the strained film's.", "hse06_gap_eV": 4.86, "r2scan_rvv10_gap_without_spin_orbit_coupling_eV": 4.06, "spin_orbit_coupling_included": true, "bare_ionisation_energy_eV": 8.79, "bare_electron_affinity_eV": 3.93}, "fit": "4 cells of CdCl₂(0001) on 3 of CaCd₂As₂(0001), with [11-20] along [1-100], in 50.2 Å² and 108 atoms; the film is strained by −0.8% and −0.8% in the plane and +1.1% along its normal", "values": {"valence_offset_eV": -4.74, "conduction_offset_eV": -0.79, "work_of_separation_J_per_m2": 0.25, "shortest_distance_across_A": 3.12, "interface_dipole_eV": -0.18, "alignment": "staggered (type II), with the lower conduction edge in CdCl₂ and the higher valence edge in CaCd₂As₂"}, "standard_errors": {"valence_offset_eV": 0.2, "conduction_offset_eV": 0.2, "interface_dipole_eV": 0.2}, "definitions": {"valence_offset_eV": "The film's valence edge less the substrate's.", "conduction_offset_eV": "The film's conduction edge less the substrate's.", "work_of_separation_J_per_m2": "The energy to part the interface into two relaxed slabs, with the film still strained.", "shortest_distance_across_A": "The shortest distance between an atom of the substrate and one of the film.", "interface_dipole_eV": "How far joining raises the film's levels against the substrate's, from where a common vacuum level puts them.", "standard_errors": "Rough allowances for tied endings, a field in a slab, charge in r²SCAN's bands or a semimetal's gap on the k-mesh. They aren't statistical, and leave out the method's own error."}, "search": ["the learned potential PET-MAD, with D3's dispersion, relaxed 32 placings, and has a work of separation of 0.38 J/m² for this one", "CaCd₂As₂ ends, before relaxing and in one cell of its face, in Cd, As at 0.9 Å, Ca at 2.6 Å", "CdCl₂ ends, before relaxing and in one cell of its face, in Cl, Cd at 1.4 Å, Cl at 2.9 Å"], "other_endings": [], "bonding": "shortest distance across 3.12 Å (Cl–Cd, the film's atom first); contacts within 1.17 times their covalent radii and 0.7 Å of both atoms' shortest: none", "structure": {"cell_A": [[0.0, 7.617, 0.0], [-6.597, -3.808, 0.0], [0.0, 0.0, 64.0]], "symbols": "Cd As Ca As Cd Cd As Ca As Cd Cd As Ca As Cd Cd As Ca As Cd Cd As Ca As Cd Cd As Ca As Cd Cd As Ca As Cd Cd As Ca As Cd Cd As Ca As Cd Cd As Ca As Cd Cd As Ca As Cd Cd As Ca As Cd Cl Cd Cl Cl Cd Cl Cl Cd Cl Cl Cd Cl Cl Cd Cl Cl Cd Cl Cl Cd Cl Cl Cd Cl Cl Cd Cl Cl Cd Cl Cl Cd Cl Cl Cd Cl Cl Cd Cl Cl Cd Cl Cl Cd Cl Cl Cd Cl", "substrate_atoms": 60, "positions_from_the_learned_potential_A": [[-2.2, 1.27, 7.19], [-4.4, 2.54, 7.76], [-4.4, 0.0, 9.57], [-2.2, 1.27, 11.25], [-4.4, 2.54, 12.16], [-2.2, 1.27, 14.07], [-4.4, 2.54, 15.0], [-4.4, 0.0, 16.69], [-2.2, 1.27, 18.38], [-4.4, 2.54, 19.31], [-2.2, 1.27, 21.22], [-4.4, 2.54, 22.16], [-4.4, 0.0, 23.85], [-2.2, 1.27, 25.53], [-4.4, 2.54, 26.47], [-2.2, 1.27, 28.38], [-4.4, 2.54, 29.28], [-4.41, -0.01, 30.99], [-2.19, 1.27, 32.71], [-4.4, 2.54, 33.37], [-4.4, -2.54, 7.19], [-0.0, 2.54, 7.76], [-6.59, -3.8, 9.57], [-4.4, -2.54, 11.25], [0.0, 2.54, 12.16], [-4.4, -2.54, 14.07], [0.0, 2.54, 15.0], [0.0, 0.0, 16.69], [-4.4, -2.54, 18.38], [0.0, 2.54, 19.31], [-4.4, -2.54, 21.22], [0.0, 2.54, 22.16], [0.0, 0.0, 23.85], [-4.4, -2.54, 25.53], [0.0, 2.54, 26.47], [-4.4, -2.54, 28.38], [-0.0, 2.54, 29.27], [-0.0, 0.0, 30.99], [-4.4, 5.08, 32.7], [-6.59, -1.29, 33.44], [-0.0, 5.08, 7.19], [-2.2, -1.27, 7.76], [-2.2, 3.81, 9.57], [-0.0, 5.08, 11.25], [-2.2, 6.35, 12.16], [0.0, 5.08, 14.07], [-2.2, 6.35, 15.0], [-2.2, 3.81, 16.69], [0.0, 5.08, 18.38], [-2.2, 6.35, 19.31], [0.0, 5.08, 21.22], [-2.2, 6.35, 22.16], [-2.2, 3.81, 23.85], [0.0, 5.08, 25.53], [-2.2, 6.35, 26.47], [0.0, 5.08, 28.38], [-2.2, -1.27, 29.27], [-2.19, 3.8, 30.98], [-0.01, 5.06, 32.71], [-2.2, 6.34, 33.39], [-1.91, 5.5, 56.81], [-0.81, -0.22, 55.35], [-3.0, -0.21, 53.9], [-0.8, -0.21, 50.95], [-3.0, -0.21, 49.5], [-1.9, 5.5, 48.04], [-3.0, -0.21, 45.1], [-1.9, 5.5, 43.64], [-0.8, -0.21, 42.19], [-1.94, 5.5, 39.24], [-4.12, -2.12, 37.78], [-3.01, -0.23, 36.32], [-1.91, 1.69, 56.81], [-0.81, 3.59, 55.35], [-3.0, 3.59, 53.9], [-0.8, 3.6, 50.95], [-3.0, 3.6, 49.5], [-1.9, 1.69, 48.04], [-3.0, 3.6, 45.1], [-1.9, 1.69, 43.64], [-0.8, 3.6, 42.19], [-1.92, 1.7, 39.24], [-4.12, 1.7, 37.86], [-3.01, 3.58, 36.32], [-5.2, 3.59, 56.81], [-4.1, -2.12, 55.35], [-6.3, -2.12, 53.9], [-4.1, -2.12, 50.95], [-6.3, -2.12, 49.5], [-5.2, 3.6, 48.04], [-6.3, -2.12, 45.1], [-5.2, 3.6, 43.64], [-4.1, -2.12, 42.19], [-5.22, 3.64, 39.23], [-0.83, -0.21, 37.85], [-6.35, -2.07, 36.31], [-5.2, -0.22, 56.81], [-4.1, 1.69, 55.35], [-6.3, 1.69, 53.9], [-4.1, 1.69, 50.95], [-6.3, 1.69, 49.5], [-5.2, -0.21, 48.04], [-6.3, 1.69, 45.1], [-5.2, -0.21, 43.64], [-4.1, 1.69, 42.19], [-5.21, -0.22, 39.22], [-0.82, 3.62, 37.84], [-6.3, 1.73, 36.38]], "relaxed_positions_A": [[-2.2, 1.27, 7.19], [-4.4, 2.54, 7.76], [-4.4, 0.0, 9.57], [-2.2, 1.27, 11.25], [-4.4, 2.54, 12.16], [-2.2, 1.27, 14.07], [-4.4, 2.54, 15.0], [-4.4, 0.0, 16.69], [-2.2, 1.27, 18.38], [-4.4, 2.54, 19.31], [-2.2, 1.27, 21.22], [-4.4, 2.54, 22.16], [-4.4, 0.0, 23.85], [-2.2, 1.27, 25.53], [-4.4, 2.54, 26.47], [-2.2, 1.27, 28.38], [-4.4, 2.54, 29.3], [-4.4, -0.0, 30.97], [-2.2, 1.27, 32.74], [-4.4, 2.54, 33.37], [-4.4, -2.54, 7.19], [-0.0, 2.54, 7.76], [-6.59, -3.8, 9.57], [-4.4, -2.54, 11.25], [0.0, 2.54, 12.16], [-4.4, -2.54, 14.07], [0.0, 2.54, 15.0], [0.0, 0.0, 16.69], [-4.4, -2.54, 18.38], [0.0, 2.54, 19.31], [-4.4, -2.54, 21.22], [0.0, 2.54, 22.16], [0.0, 0.0, 23.85], [-4.4, -2.54, 25.53], [0.0, 2.54, 26.47], [-4.4, -2.54, 28.38], [0.0, 2.54, 29.29], [-0.0, 0.0, 30.98], [-4.4, 5.08, 32.75], [-6.6, -1.27, 33.39], [-0.0, 5.08, 7.19], [-2.2, -1.27, 7.76], [-2.2, 3.81, 9.57], [-0.0, 5.08, 11.25], [-2.2, 6.35, 12.16], [0.0, 5.08, 14.07], [-2.2, 6.35, 15.0], [-2.2, 3.81, 16.69], [0.0, 5.08, 18.38], [-2.2, 6.35, 19.31], [0.0, 5.08, 21.22], [-2.2, 6.35, 22.16], [-2.2, 3.81, 23.85], [0.0, 5.08, 25.53], [-2.2, 6.35, 26.47], [0.0, 5.08, 28.38], [-2.2, -1.27, 29.3], [-2.2, 3.81, 30.97], [-0.01, 5.07, 32.74], [-2.2, 6.35, 33.38], [-1.92, 5.5, 56.88], [-0.82, -0.21, 55.43], [-3.01, -0.21, 53.98], [-0.81, -0.21, 51.03], [-3.01, -0.21, 49.57], [-1.91, 5.51, 48.12], [-3.01, -0.21, 45.17], [-1.91, 5.51, 43.72], [-0.81, -0.21, 42.26], [-1.93, 5.5, 39.31], [-4.11, -2.12, 37.82], [-3.01, -0.22, 36.39], [-1.92, 1.69, 56.88], [-0.82, 3.6, 55.43], [-3.01, 3.6, 53.98], [-0.81, 3.6, 51.03], [-3.01, 3.6, 49.57], [-1.91, 1.7, 48.12], [-3.01, 3.6, 45.17], [-1.91, 1.7, 43.72], [-0.81, 3.6, 42.26], [-1.92, 1.7, 39.32], [-4.11, 1.7, 37.88], [-3.0, 3.59, 36.39], [-5.22, 3.6, 56.88], [-4.11, -2.11, 55.43], [-6.31, -2.11, 53.98], [-4.11, -2.11, 51.03], [-6.31, -2.11, 49.57], [-5.21, 3.6, 48.12], [-6.31, -2.11, 45.17], [-5.21, 3.6, 43.72], [-4.11, -2.11, 42.26], [-5.21, 3.63, 39.31], [-0.82, -0.21, 37.88], [-6.34, -2.09, 36.39], [-5.22, -0.21, 56.88], [-4.11, 1.7, 55.43], [-6.31, 1.7, 53.98], [-4.11, 1.7, 51.03], [-6.31, 1.7, 49.57], [-5.21, -0.21, 48.12], [-6.31, 1.7, 45.17], [-5.21, -0.21, 43.72], [-4.11, 1.7, 42.26], [-5.21, -0.22, 39.3], [-0.82, 3.62, 37.88], [-6.3, 1.72, 36.44]], "largest_force_eV_per_A": 0.013}, "notes_on_the_results": {"warnings": ["In r²SCAN's narrower gaps the two crystals' bands overlap, so charge that passes between them may make the offsets too small."]}, "run_times": ["structure search with the learned potential PET-MAD and D3 (108 atoms): 69 s on 16 vCPUs (Intel Xeon).", "r²SCAN+rVV10 potentials and edges of a bulk crystal in our DFT code, 2 runs (3 to 5 atoms): 4 to 5 s each on 16 vCPUs (AMD EPYC).", "HSE06 band edges of a bulk crystal in our DFT code, 2 runs (3 to 5 atoms): 5 to 9 s each on 16 vCPUs (AMD EPYC).", "r²SCAN+rVV10 relaxation of a slab in our DFT code, 3 runs (48 to 108 atoms): 62 to 2,161 s each on 16 vCPUs (AMD EPYC, Intel Xeon).", "r²SCAN+rVV10 single point of a slab in our DFT code, 3 runs (48 to 108 atoms): 38 to 349 s each on 16 vCPUs (AMD EPYC, Intel Xeon)."]}